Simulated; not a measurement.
{"formula": "Y3NiPt2Pb3", "space_group": "P-62m", "property": "plasma frequency and Fermi velocity", "method": {"name": "r²SCAN", "program": "The DFT code and BoltzTraP2 26.3.1", "known_error": "In our tests on 28 metals, its plasma frequencies missed the measured ones by 13% in the median and were mostly too high, most of all in the magnets Fe and FeSn, at 1.7 and 2.6 times the measured."}, "notes": ["BoltzTraP2 interpolated the bands from 108 irreducible k-points. The sums over the Fermi surface are at 300 K, without spin–orbit coupling. The plasma frequency is Drude's, unscreened. All electrons are taken to have one mean free path λ, which isn't calculated. Correlations that make electrons heavier are left out."], "values": {"plasma_frequency_eV": 3.36, "rms_fermi_velocity_1e5_m_per_s": 4.76, "resistivity_times_mean_free_path_1e-16_ohm_m2": 22.0, "lowest_plasma_frequency_eV": 2.23, "highest_plasma_frequency_eV": 4.9, "resistivity_times_mean_free_path_along_best_axis_1e-16_ohm_m2": 11.0, "resistivity_times_mean_free_path_along_worst_axis_1e-16_ohm_m2": 44.0}, "structure": {"cell": {"a": 7.69, "c": 3.853}, "sites": [["Y", "3f", 0.4039, 0, 0], ["Ni", "1a", 0, 0, 0], ["Pt", "2d", "1/3", "2/3", 0.5], ["Pb", "3g", 0.7469, 0, 0.5]], "relaxed_in": "r²SCAN", "starting_structure": "a guess, made by putting other elements into another crystal's structure, and relaxing or resizing it with learned potentials"}, "ground_state": {"method": "r²SCAN", "program": "dft", "energy_above_hull_meV_per_atom": 0, "magnetic_order": "none"}, "notes_on_the_results": {"notes": ["The plasma frequency is 2.23 eV in the ab plane and 4.90 along c, with a root mean square of 3.36. On their own k-mesh, these sums have 0.42 states per eV and atom at the Fermi level.", "The resistivity times λ is 44.0 × 10⁻¹⁶ Ω m² in the ab plane and 11.0 along c, with a harmonic mean of 22.0."]}, "run_times": {"this_property": ["r²SCAN single point with band energies, 2 runs (9 atoms, 250 k-points): 34 s (bands at 49 k-points) and 54 s (bands at 108 k-points) on 4 vCPUs (Intel Xeon).", "r²SCAN single point with band energies (9 atoms, 250 k-points, bands at 320 k-points): 30 s on 16 vCPUs (Intel Xeon).", "BoltzTraP2, band interpolation and Boltzmann transport, 2 runs (9 atoms, 7 bands): 5 s (49 irreducible k-points) and 6 s (108 irreducible k-points) on 4 vCPUs (AMD EPYC).", "Together these used 15 vCPU-minutes."]}}